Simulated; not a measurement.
{"series": "Competing phases: perovskite ATiO₃ with 1 K for A and 1 Nb for Ti in 8 formula units, with its cations in a quasi-random order, stress-free", "what_changes": "A", "about": "These values are gathered from the members' own records, and the series may have further members that aren't given here. A pair of members is compared in the methods that have both. The methods disagree on it if two put it in opposite orders, each by more than any stated margin, and it's otherwise too close to tell if one is within that margin. Signs are counted likewise. A percentage is null where the mean size is within the margin. Agreement between methods doesn't show that they're right.", "quantities": [{"quantity": "its energy over the compounds into which it could split, in meV per formula unit", "methods_and_checks": ["DFT in VASP at 0 K, in small ordered cells, from structures that the learned potential PET-MAD proposed. Each functional has its own relaxations, but for HSE06, which is on the r²SCAN+rVV10 structures. For such cells it has no check against measurements. A doped cell is one arrangement in one shape of cell, either of which can decide the sign of a change."], "members": [{"member": "Ba", "r²SCAN+rVV10": 23.0, "PBEsol": 18.7, "LDA": 22.0, "HSE06": 21.1}, {"member": "Ca", "r²SCAN+rVV10": 85.5, "PBEsol": 81.5, "LDA": 84.6, "HSE06": 81.9}], "agreement": {"margin": 1.5, "all methods": {"on_each_member's_sign": {"agree": 2, "disagree": 0}, "on_each_pair's_order": {"agree": 1, "disagree": 0}}, "PBEsol against r²SCAN+rVV10": {"on_each_member's_sign": {"agree": 2, "disagree": 0}, "on_each_pair's_order": {"agree": 1, "disagree": 0}, "mean_difference": -4.15, "mean_absolute_difference_as_percent_of_the_mean_size": 7.6, "mean_absolute_difference_in_changes_between_members_as_percent_of_their_mean_size": 0.5}, "LDA against r²SCAN+rVV10": {"on_each_member's_sign": {"agree": 2, "disagree": 0}, "on_each_pair's_order": {"agree": 1, "disagree": 0}, "mean_difference": -0.95, "mean_absolute_difference_as_percent_of_the_mean_size": 1.8, "mean_absolute_difference_in_changes_between_members_as_percent_of_their_mean_size": 0.2}, "HSE06 against r²SCAN+rVV10": {"on_each_member's_sign": {"agree": 2, "disagree": 0}, "on_each_pair's_order": {"agree": 1, "disagree": 0}, "mean_difference": -2.75, "mean_absolute_difference_as_percent_of_the_mean_size": 5.1, "mean_absolute_difference_in_changes_between_members_as_percent_of_their_mean_size": 2.7}}}]}